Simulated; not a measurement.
{"formula": "Y2Au3Al4Sn", "space_group": "P-4m2", "property": "Bader charges", "method": {"name": "r²SCAN, with Bader's analysis of the density", "program": "our DFT code", "known_error": "In our tests on over 100 crystals, our DFT code's and VASP's mean charges of an element differed by 0.01 e in the median, and by about 0.3 e at most, in perchlorates, where our DFT code's match a calculation with all the electrons."}, "notes": ["Sites are numbered by element in the order of the structure's list, and are given only where an element's atoms differ by 0.05 e or more.", "A Bader charge is not an oxidation state: in a salt it's usually smaller, and in an alloy it also counts how the atoms share the space.", "Our own script averages the atoms' charges, and gives any maximum of the density on a bond between two like atoms of a non-metal or metalloid to those atoms.", "Electrons between the atoms, as in an electride, count as an atom's unless the density has a maximum there.", "The values leave out spin–orbit coupling."], "structure": {"cell": {"a": 4.283, "c": 10.959}, "sites": [["Y", "2g", 0, 0.5, 0.2573], ["Au", "1a", 0, 0, 0], ["Au", "2g", 0, 0.5, 0.6299], ["Al", "1c", 0.5, 0.5, 0.5], ["Al", "1d", 0, 0, 0.5], ["Al", "2g", 0, 0.5, 0.8502], ["Sn", "1b", 0.5, 0.5, 0]], "relaxed_in": "r²SCAN", "starting_structure": "a guess, made by putting other elements into a known structure and scaling its cell"}, "values": {"mean_charges_e": {"Y": 1.72, "Au": -2.89, "Al": 1.55, "Sn": -1.0}, "charges_of_unlike_sites_e": {"Au1": -1.91, "Au2": -3.37, "Al1": 1.74, "Al2": 1.73, "Al3": 1.37}, "mean_basin_volumes_Å3": {"Y": 16.9, "Au": 34.1, "Al": 9.3, "Sn": 27.7}}, "ground_state": {"method": "r²SCAN", "program": "our DFT code", "energy_above_hull_meV_per_atom": 66, "magnetic_order": "none"}, "run_times": {"this_property": ["Our DFT code, r²SCAN single point with Bader charges (10 atoms, 432 k-points): 34 s on 4 vCPUs (AMD EPYC)."]}}